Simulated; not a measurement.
{"reaction": "Si(CH3)2(N(CH3)2)2 + SiF(OH)(OSiH3)2 → Si(CH3)2(N(CH3)2)(OSiF(OSiH3)2) + HN(CH3)2", "site": "SiF(OH)(OSiH3)2 stands for a silanol beside a fluoride. The surface is silica.", "what": "Exchange. It breaks Si–N and H–O, and makes Si–O and H–N.", "about": "In area-selective deposition, unwanted growth often starts at a few sites or flaws of the surface that should stay bare. This is one first reaction at such a site, of a precursor, a fragment of one, an inhibitor, a co-reactant or a by-product. The second reactant is a small molecule that stands for one site of a surface, and its other groups only cap the bonds that would go on into the solid. It's free in the gas, so it lacks the solid's stiffness, crowding and neighbouring sites, and a cap that bends round and binds can set a value or a trend. Each molecule is taken as a monomer, though some dimerise, as many of Al's do. The entropies and rates are those of two free molecules, so they don't give a chance of sticking to a surface. The reaction was listed by rule, so the same pair may react faster in another way, and its molecules may never have been made. A complex may be held by a cap, and needn't be the lowest. Formulas show which atoms were joined at the start, and no multiple bonds.", "method": {"program": "PySCF 2.15.1, in Gaussian basis sets with density fitting. Elements beyond Kr have scalar-relativistic core potentials, and lighter ones no relativity.", "search": "The learned potential OrbMol-v2 searched each molecule's shapes, conformers and spins. It sought the path from random guesses with the bonds half made, and by drawing the free molecules together, and followed each saddle down on both sides. Isomers of one complex are taken to interconvert freely.", "structures": "The lowest few forms of each molecule and the lowest path's saddles were relaxed in ωB97X-D3(BJ), in def2-TZVP with def2-SVP on C and H. So were that path's intermediates, and the reactants' complex and the deepest one where the potential binds them by over 34 kJ/mol, in one whole spin. That functional also gave the harmonic vibrations (by finite differences), the dipoles, the Mayer bond orders and the Hirshfeld charges, whose free atoms are spherical, spin-restricted Hartree–Fock ones.", "energies": "Single points on those structures in def2-TZVPD, with no counterpoise correction. ωB97M-V is the main method, and each molecule has the spin that is lowest in it. Open shells are unrestricted, and so is a singlet saddle, pair's complex or molecule with a partly filled d shell, where ωB97X-D3(BJ) finds that lower. Those states were tested for stability only in that functional, from which the others start. The d⁰ molecules of Cr, Ru and Os were tested too, unless a doubt says otherwise, but are taken as open shells only where all four functionals prefer that by 8 kJ/mol or more, since exact exchange favours it. Other singlet molecules are restricted and untested. r²SCAN has no exact exchange, and usually puts barriers too low. Spin–orbit coupling is left out, but for the levels of free O, OH and halogen atoms, which are from separate first-order PBE0 runs in our DFT code.", "thermal_terms": "Ideal gases at 1 bar, of rigid rotors with unscaled harmonic vibrations, each in one conformer. The entropy of modes under about 100 cm⁻¹ is damped by Grimme's formula. All the methods share these terms.", "rates": "Transition-state theory from the free reactants over each saddle, with Eckart's tunnelling. That is in series with their meeting, as hard spheres 5 Å across, and with the products' parting, by detailed balance with such a meeting (or for a single product, with its falling apart at kT/h). They're forward rates, in the limit of high pressure, with any complex in a steady state. An error of 10 kJ/mol changes one eightfold at 300 °C. The shared entropies' error can be tenfold too, and isn't in the spread."}, "known_errors": ["Against measurements on small molecules, ωB97M-V missed three of our five marks. Its reaction enthalpies are off by 7 kJ/mol on average (8%) in 27 cases with no transition metal, which passed, and by 20 (24%) in 14 with one, which missed. Its 16 rates of abstraction are off threefold on average, which passed. Its 12 other rates are off twentyfold, and their changes between like cases by 106%, which missed. The worst are its only two of transition metals: Ti(NMe2)4 with NH3 is ten million times too slow, for no known reason, and Fe(CO)4 with H2, which changes spin, 20,000 times too fast. Its 20 activation energies are off by 7 kJ/mol (42%), which missed. In that order CCSD(T), which lacks that Ti case, is off by 6%, 16%, elevenfold, eightfold and 21%. Four more cases have no calculated rate. Nearly all the rates are of silanes and germanes, and none is of Mo, W, Ru, Rh or Ir, nor of an exchange between centres, a silylation, an addition to an oxo or a transfer of O.", "In 47 random cases with a rate, most of them small, a separate search from other random starts gave one over ten times higher in 1 (2%), by 300,000 times, and over ten times lower in 2.", "DFT refines only the potential's lowest saddle for a stage, unless that fails. ", "No site's model was checked against a measurement on a surface. So a small difference between two sites may be chance."], "molecules": {"Si(CH3)2(N(CH3)2)2": {"spin": "singlet", "reacting_bonds": ["Si–N 1.73 Å, order 1.09"], "charges_e": ["Si +0.43"], "dipole_D": 0.1, "symmetry_number": 2}, "SiF(OH)(OSiH3)2": {"spin": "singlet", "reacting_bonds": ["H–O 0.96 Å, order 0.93"], "dipole_D": 1.27, "symmetry_number": 1}, "Si(CH3)2(N(CH3)2)(OSiF(OSiH3)2)": {"spin": "singlet", "reacting_bonds": ["Si–O 1.66 Å, order 1.05"], "charges_e": ["Si +0.47"], "dipole_D": 3.14, "symmetry_number": 1}, "HN(CH3)2": {"spin": "singlet", "reacting_bonds": ["H–N 1.01 Å, order 0.98"], "dipole_D": 1.07, "symmetry_number": 1}}, "reaction_enthalpy_at_298_K_kJ_mol": {"ωB97M-V": -81.6, "PW6B95-D3(BJ)": -85.6, "PBE0-D3(BJ)": -78.2, "r²SCAN-D4": -82.0, "range": "7.4 kJ/mol, 9% of their mean size", "signs": "agree"}, "of_which_zero_point_kJ_mol": 7.6, "reaction_entropy_at_298_K_J_mol_K": -45.0, "ωB97M-V_reaction_free_energy_at_1_bar_kJ_mol": {"100 °C": -65.4, "200 °C": -61.6, "300 °C": -57.9, "400 °C": -54.2}, "paths": [{"whole_spin": "singlet", "tries": 224, "path": "The lowest found. A lower one may exist.", "stages": [{"saddle_between": "the reactants' complex and the products' complex, by descents on the potential, whose saddle is like this one", "imaginary_mode_cm-1": "88i", "enthalpy_over_the_free_reactants_at_298_K_kJ_mol": {"ωB97M-V": 13.1, "PW6B95-D3(BJ)": 12.6, "PBE0-D3(BJ)": 17.7, "r²SCAN-D4": 15.5, "range": "5.1 kJ/mol, 35% of their mean size", "signs": "agree"}, "of_which_zero_point_kJ_mol": 17.8, "entropy_at_298_K_J_mol_K": -246.1, "parting": ["Si–N 1.92 Å, order 0.71", "H–O 1.77 Å, order 0.08"], "forming": ["Si–O 2.30 Å, order 0.29", "H–N 1.03 Å, order 0.87"], "charge_on_the_first_reactants_atoms_e": 0.39, "structure_Å": "C 0.00 0.00 0.00; H 0.00 0.55 0.96; H -0.81 0.41 -0.61; H 0.96 0.25 -0.51; N -0.16 -1.43 0.20; C 0.89 -1.96 1.04; H 0.86 -1.52 2.05; H 0.80 -3.05 1.15; H 1.90 -1.76 0.62; Si -1.33 -2.38 -0.70; C -1.44 -3.99 0.24; H -0.82 -4.77 -0.22; H -1.15 -3.88 1.29; H -2.47 -4.34 0.18; C -2.81 -1.24 -0.82; H -2.77 -0.45 -0.06; H -2.94 -0.78 -1.81; H -3.70 -1.85 -0.64; N -0.30 -2.60 -2.31; C -0.45 -1.47 -3.25; H 0.12 -1.67 -4.17; H -0.07 -0.55 -2.79; H -1.51 -1.36 -3.51; C 1.11 -2.94 -2.08; H 1.58 -3.26 -3.02; H 1.64 -2.07 -1.69; H 1.18 -3.76 -1.35; O -2.53 -3.62 -2.23; H -0.83 -3.39 -2.70; Si -3.73 -3.52 -3.23; F -3.88 -2.06 -3.90; O -5.19 -3.82 -2.55; Si -5.53 -4.60 -1.15; H -5.14 -3.77 0.02; H -6.99 -4.84 -1.10; H -4.81 -5.90 -1.07; O -3.52 -4.55 -4.50; Si -2.20 -5.48 -4.73; H -2.08 -6.55 -3.71; H -0.95 -4.66 -4.67; H -2.28 -6.09 -6.08"}], "lowest_complexes_found": [{"what": "the reactants' complex", "enthalpy_over_the_free_reactants_at_298_K_kJ_mol": {"ωB97M-V": -50.6, "PW6B95-D3(BJ)": -48.1, "PBE0-D3(BJ)": -54.1, "r²SCAN-D4": -54.2, "range": "6.1 kJ/mol, 12% of their mean size", "signs": "agree"}, "entropy_at_298_K_J_mol_K": -200.7, "parting": ["Si–N 1.77 Å, order 0.91", "H–O 1.01 Å, order 0.82"], "forming": ["Si–O 3.53 Å, order 0.04", "H–N 1.68 Å, order 0.14"], "charge_on_the_first_reactants_atoms_e": 0.18}]}], "rates": {"°C": [100, 200, 300, 400], "log10_rate_constant_cm3_per_molecule_and_s": {"ωB97M-V": [-21.1, -20.5, -20.1, -19.8], "PW6B95-D3(BJ)": [-21.0, -20.4, -20.0, -19.7], "PBE0-D3(BJ)": [-21.7, -21.0, -20.5, -20.1], "r²SCAN-D4": [-21.4, -20.8, -20.3, -20.0], "range": [0.7, 0.6, 0.5, 0.4]}, "ωB97M-V_log10_chance_per_collision": [-11.5, -11.0, -10.6, -10.3], "ωB97M-V_limited_at_300_°C_by": "a saddle", "ωB97M-V_tunnelling_factor_at_the_highest_saddle": [1.0, 1.0, 1.0, 1.0]}, "doubts": ["Some of these results are doubtful; see the notes after them."], "notes_on_the_results": {"doubts": ["On the potential the singlet saddle's descent towards the products stops in a strained form, about 79 kJ/mol over them. The way between the two wasn't sought, so the barrier may be higher."]}, "run_times": ["search over shapes, conformers and spins, with the learned potential OrbMol-v2, 2 runs (27 to 31 atoms): 131 to 321 s each on 16 vCPUs (AMD EPYC).", "ωB97X-D3(BJ) relaxations and vibrations, and single points in four functionals, in PySCF, 2 runs (14 to 27 atoms): 922 to 2,065 s each on 8 vCPUs (AMD EPYC).", "search over shapes, conformers and spins, with the learned potential OrbMol-v2, 2 runs (10 to 14 atoms): 25 to 97 s each on 4 vCPUs (AMD EPYC).", "ωB97X-D3(BJ) relaxations and vibrations, and single points in four functionals, in PySCF (31 atoms): 2,823 s on 32 vCPUs (AMD EPYC).", "ωB97X-D3(BJ) relaxations and vibrations, and single points in four functionals, in PySCF (10 atoms): 95 s on 4 vCPUs (AMD EPYC).", "search for a reaction's path, with the learned potential OrbMol-v2, 2 runs (41 atoms): 1,140 to 3,123 s each on 16 vCPUs (AMD EPYC, Intel Xeon).", "ωB97X-D3(BJ) saddle search and vibrations, and single points in four functionals, in PySCF (41 atoms): 9,553 s on 32 vCPUs (AMD EPYC).", "ωB97X-D3(BJ) relaxation of a complex, its vibrations, and single points in four functionals, in PySCF (41 atoms): 7,935 s on 32 vCPUs (AMD EPYC)."]}